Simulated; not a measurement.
{"property": "nucleation of a metal on a surface: a small cluster, flat against heaped", "metal": "Ag", "atoms": 5, "substrate": "Ru(0001), with a full layer of H in fcc hollows", "series": ["Ag clusters on Ru(0001), with a full layer of H in fcc hollows, by the number of atoms", "Clusters of 5 atoms on Ru(0001), with a full layer of H in fcc hollows, by the metal", "Clusters of 5 Ag atoms, by the substrate"], "slab": "The slab was cut from the bulk crystal, with 4 atomic layers. The lowest 2 are held at the bulk's places. Its cell has 80 atoms.", "method": "Plane-wave PAW DFT, with a dipole correction, a 3×3 k-mesh and 0.15 eV of Gaussian smearing, from which the energies are extrapolated to none. r²SCAN+rVV10 (cutoff 510 eV) chose the structures. RPBE (510 eV) and PBEsol (510 eV) relaxed those again wherever they give a value, with no wider search. All are on r²SCAN+rVV10's lattice. In the DFT code each final energy had a search for lower electronic states with collinear spins, which doesn't try every magnetic order. There is no spin–orbit, zero-point or thermal term, and no vibrations were calculated. The free atom is in each method's lowest state, which needn't be the real atom's.", "search": "The learned potentials PET-MAD-S v1.6.0 and PET-OMat-S v1.0.0 (with D3) and a third one relaxed 470 random, grown and altered starts, and any that split or came within 4.3 Å of its periodic image was dropped. r²SCAN+rVV10 at 450 eV on a 2×2 k-mesh shifted off Γ began to relax 22 of their low structures, and went on with 6, of which 4 had the full settings. A potential also chose some of the relaxations' steps, but every structure here ends on DFT's own forces (at most 0.06 eV/Å, or 0.08 in the other relaxed methods).", "definitions": "A cluster is heaped if an atom sits on top of others, or stands over 1.2 Å above one and clearly further from the slab, so an upright one counts. Any other is called flat, and can be tilted, puckered or even three-dimensional. Either may be a saddle. One under which a bond of the slab has parted counts apart, as reacted. Reactions, alloying and defects weren't searched for. But for their difference, the energies are of the lower of flat and heaped, and a positive binding is a gain.", "known_errors": "This method missed our own marks against measurements. In r²SCAN+rVV10, dimers' binding on metals had a median error of 47% (0.09 eV; always guessing the measured median gives 34%), too strong in 6 of 14, with the right sign in 10 of 11 changes over 0.1 eV. Lone atoms' binding, nearly all on metals, had a median error of 26% (0.53 eV; always guessing the measured median gives 15%), too strong in 21 of 26, with the right sign in 48 of 62 changes over 0.1 eV. Whether the flat cluster of six is the lower gave the observed wetting in 50 of 59 pairs, and wrongly said 'wets' in 9 and 'does not wet' in 0, while guessing that metals alone are wetted gets 50. No nitride, silica or passivated face was among these. A search of twice the effort from another seed, on 25 random pairs of this sort, ended over 0.1 eV lower for 8 of 129 structures and as much higher for 1 (by at most 1.2 eV, or 11% of that one's binding against free atoms). It found 6 forms that the first hadn't, and missed 3. With a denser mesh (and a metal one layer thicker) or a wider sheet, the binding per atom of 12 clusters of four against free atoms moved by at most 0.09 eV (2%). Heaped less flat moved by at most 0.11 eV (10% of its mean size), but for one case whose new search missed the lowest heap, by 2.0 eV.", "energies_eV": {"heaped less flat, for the whole cluster (positive if flat is lower)": {"r²SCAN+rVV10": -0.12, "RPBE": -0.4, "PBEsol": -0.13}, "binding per atom, against lone adatoms": {"r²SCAN+rVV10": 0.4, "RPBE": 0.34, "PBEsol": 0.41}, "binding of the last atom, against a lone adatom": {"r²SCAN+rVV10": 0.44, "RPBE": 0.21, "PBEsol": 0.44}, "energy per atom over the bulk metal": {"r²SCAN+rVV10": 0.77, "RPBE": 0.57, "PBEsol": 0.71}, "binding per atom, against free atoms": {"r²SCAN+rVV10": 2.4, "RPBE": 1.45, "PBEsol": 2.38}, "binding against two clusters, of 3 and 2 atoms": {"r²SCAN+rVV10": 0.88, "RPBE": 0.65, "PBEsol": 0.82}}, "agreement_on_the_sign": {"heaped less flat, for the whole cluster (positive if flat is lower)": "all 3 methods agree", "binding per atom, against lone adatoms": "all 3 methods agree"}, "structures_in_r²SCAN+rVV10": {"surface_cell_ang": [[10.79, 0.0], [-5.39, 9.34]], "flat": {"shape": "planar", "raised_atoms": 0, "distances_between_neighbours_ang": [2.74, 2.74, 2.75, 2.75, 2.78, 2.78, 2.79], "each_atom's_nearest_in_the_slab_ang": ["H 2.11, H 2.25, H 2.33", "H 2.21, H 2.21, H 2.36", "H 2.08, H 2.21, H 2.25", "H 2.08, H 2.21, H 2.24", "H 2.11, H 2.25, H 2.33"], "heights_over_the_clean_slab's_highest_atom_but_H_ang": [2.52, 2.6, 2.45, 2.45, 2.52], "largest_move_of_a_slab_atom_but_H_ang": 0.05, "bader_charge_e": 0.66, "atoms'_Hirshfeld_moments_muB": [0.0, 0.0, 0.0, 0.0, 0.0], "moment_of_the_cell_muB": 0.0, "work_function_eV": 4.26, "binding_within_the_cluster_lifted_off_and_frozen_eV": 6.87, "binding_of_that_frozen_cluster_to_the_slab_eV": 5.01, "distance_to_its_periodic_image_ang": 5.3, "atoms_from_its_middle_ang": ["Ag 1.94 -0.49 0.01", "Ag -0.84 -0.48 0.09", "Ag 0.55 -2.86 -0.06", "Ag -2.20 1.91 -0.06", "Ag 0.54 1.93 0.01"], "nearest_slab_atoms_ang": ["H -3.58 2.67 -1.41", "H 0.52 -4.44 -1.41", "H 1.91 2.69 -1.41", "H 3.28 0.30 -1.41", "H -1.04 -2.11 -1.39", "H -2.35 0.16 -1.39", "H -0.81 3.13 -1.33", "H 2.31 -2.26 -1.33", "H 0.53 0.31 -1.67", "Ru -2.17 3.41 -2.50", "Ru 1.87 -3.59 -2.50", "Ru -3.53 1.09 -2.50", "Ru -0.82 -3.60 -2.50", "Ru 0.53 3.43 -2.47", "Ru 3.24 -1.26 -2.47", "Ru 0.53 -1.29 -2.53", "Ru -0.85 1.10 -2.53", "Ru 1.91 1.10 -2.49", "Ru -2.19 -1.26 -2.48", "H -2.21 4.95 -1.50", "H 0.56 4.97 -1.45", "H 4.58 -2.00 -1.45"]}, "heaped": {"shape": "three-dimensional", "raised_atoms": 1, "distances_between_neighbours_ang": [2.67, 2.67, 2.77, 2.78, 2.78, 2.83, 2.83, 2.95], "each_atom's_nearest_in_the_slab_ang": ["H 2.13, H 2.13, H 2.32", "H 2.04, H 2.17, H 2.31", "H 2.05, H 2.17, H 2.31", "H 2.11, H 2.19, H 2.19", "H 3.75"], "heights_over_the_clean_slab's_highest_atom_but_H_ang": [2.5, 2.46, 2.46, 2.45, 4.61], "largest_move_of_a_slab_atom_but_H_ang": 0.05, "bader_charge_e": 0.69, "atoms'_Hirshfeld_moments_muB": [0.0, 0.0, 0.0, 0.0, 0.0], "moment_of_the_cell_muB": 0.0, "work_function_eV": 3.73, "binding_within_the_cluster_lifted_off_and_frozen_eV": 6.31, "binding_of_that_frozen_cluster_to_the_slab_eV": 5.68, "distance_to_its_periodic_image_ang": 7.1, "atoms_from_its_middle_ang": ["Ag 1.98 -1.14 -0.39", "Ag -0.85 -1.21 -0.43", "Ag 0.62 1.34 -0.43", "Ag -2.16 1.25 -0.45", "Ag 0.41 -0.24 1.71"], "nearest_slab_atoms_ang": ["H -0.82 -2.73 -1.80", "H 1.95 2.07 -1.80", "H -3.56 2.05 -1.80", "H 3.32 -0.32 -1.83", "H 1.94 -2.72 -1.83", "H -0.78 2.29 -1.80", "H -2.37 -0.47 -1.79", "H 0.56 -0.32 -2.04", "Ru -2.15 -1.90 -2.87", "Ru 0.57 2.81 -2.87", "Ru 3.27 -1.89 -2.87", "Ru -3.51 0.47 -2.89", "Ru -2.16 2.81 -2.89", "Ru 0.55 -1.92 -2.90", "Ru 1.94 0.48 -2.90", "Ru -0.82 0.47 -2.94", "H -3.49 -2.66 -1.85", "H 0.56 4.35 -1.85", "H 4.59 -2.65 -1.83"]}}, "lone_adatom": {"binding_against_the_free_atom_eV": {"r²SCAN+rVV10": 2.0, "RPBE": 1.11, "PBEsol": 1.97}, "in_r²SCAN+rVV10": {"each_atom's_nearest_in_the_slab_ang": ["H 2.10, H 2.10, H 2.10"], "heights_over_the_clean_slab's_highest_atom_but_H_ang": [2.35], "largest_move_of_a_slab_atom_but_H_ang": 0.03, "bader_charge_e": 0.33, "atoms'_Hirshfeld_moments_muB": [0.0], "moment_of_the_cell_muB": 0.0, "work_function_eV": 4.26}}, "free_atom's_unpaired_electrons": {"r²SCAN+rVV10": 1.0, "RPBE": 1.0, "PBEsol": 1.0}, "bulk_metal_cohesive_energy_eV": {"r²SCAN+rVV10": 3.17, "RPBE": 2.02, "PBEsol": 3.09}, "clean_slab_in_r²SCAN+rVV10": {"work_function_eV": 5.06}, "other_runs": "Those of the lone adatom, the clean slab and the other references are in this pair's record of two atoms, and each smaller cluster's in its own.", "run_times": ["relaxations with a learned potential, and not DFT, 5 runs (85 atoms): 1 to 20 s each on one shared H100.", "search for a cluster's structures on the learned potential PET-MAD-S v1.6.0 (85 atoms): 243 s on 8 vCPUs (Intel Xeon).", "search for a cluster's structures on the learned potential PET-OMat-S v1.0.0 (85 atoms): 259 s on 8 vCPUs (AMD EPYC).", "r²SCAN+rVV10 points of a first look at a cluster, in the DFT code, 10 runs (85 atoms): 55 to 243 s each on 8 vCPUs (AMD EPYC, AMD EPYC 9755, Intel Xeon).", "r²SCAN+rVV10 points of a first look at a cluster (first steps chosen on PET-MAD-S v1.6.0, corrected to them), in the DFT code, 8 runs (85 atoms): 99 to 197 s each on 8 vCPUs (AMD EPYC 9755, Intel Xeon).", "r²SCAN+rVV10 points of a first look at a cluster (first steps chosen on PET-OMat-S v1.0.0, corrected to them), in the DFT code, 4 runs (85 atoms): 104 to 216 s each on 8 vCPUs (AMD EPYC, AMD EPYC 9755, Intel Xeon).", "r²SCAN+rVV10 points that relax a cluster, with the search for lower states (first steps chosen on PET-MAD-S v1.6.0, corrected to them), in the DFT code (85 atoms): 2,099 s on 16 vCPUs (Intel Xeon).", "r²SCAN+rVV10 points that relax a cluster, with the search for lower states, in the DFT code (85 atoms): 1,211 s on 16 vCPUs (Intel Xeon).", "r²SCAN+rVV10 points that relax a cluster, with the search for lower states (first steps chosen on PET-OMat-S v1.0.0, corrected to them), in the DFT code, 2 runs (85 atoms): 2,309 to 4,698 s each on 16 vCPUs (Intel Xeon).", "RPBE points that relax a cluster, with the search for lower states (first steps chosen on PET-MAD-S v1.6.0, corrected to them), in the DFT code (85 atoms): 500 s on 16 vCPUs (AMD EPYC).", "PBEsol points that relax a cluster, with the search for lower states (first steps chosen on PET-MAD-S v1.6.0, corrected to them), in the DFT code (85 atoms): 520 s on 16 vCPUs (AMD EPYC).", "r²SCAN+rVV10 single points of a cluster lifted off its slab, with the search for lower states, in the DFT code, 2 runs (5 atoms): 65 to 110 s each on 8 vCPUs (AMD EPYC).", "RPBE points that relax a cluster, with the search for lower states (first steps chosen on PET-OMat-S v1.0.0, corrected to them), in the DFT code (85 atoms): 956 s on 16 vCPUs (Intel Xeon).", "PBEsol points that relax a cluster, with the search for lower states (first steps chosen on PET-OMat-S v1.0.0, corrected to them), in the DFT code (85 atoms): 719 s on 16 vCPUs (Intel Xeon)."]}